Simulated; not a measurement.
{"formula": "Zr6Ir5Cu", "space_group": "Immm", "property": "plasma frequency and Fermi velocity", "method": {"name": "r²SCAN", "program": "The DFT code and BoltzTraP2 26.3.1", "known_error": "In our tests on 28 metals, its plasma frequencies missed the measured ones by 13% in the median and were mostly too high, most of all in the magnets Fe and FeSn, at 1.7 and 2.6 times the measured."}, "notes": ["BoltzTraP2 interpolated the bands from 2921 irreducible k-points. The sums over the Fermi surface are at 300 K, without spin–orbit coupling. The plasma frequency is Drude's, unscreened. All electrons are taken to have one mean free path λ, which isn't calculated. Correlations that make electrons heavier are left out."], "structure": {"cell": {"a": 4.538, "b": 6.864, "c": 13.643}, "sites": [["Zr", "4g", 0, 0.2543, 0], ["Zr", "8l", 0, 0.2477, 0.3338], ["Ir", "2b", 0, 0.5, 0.5], ["Ir", "4i", 0, 0, 0.1643], ["Ir", "4j", 0.5, 0, 0.3295], ["Cu", "2c", 0.5, 0.5, 0]], "relaxed_in": "r²SCAN", "starting_structure": "a guess, made by putting other elements into a known structure and scaling its cell"}, "values": {"plasma_frequency_eV": 4.79, "rms_fermi_velocity_1e5_m_per_s": 4.31, "resistivity_times_mean_free_path_1e-16_ohm_m2": 10.2, "lowest_plasma_frequency_eV": 4.24, "highest_plasma_frequency_eV": 5.7, "resistivity_times_mean_free_path_along_best_axis_1e-16_ohm_m2": 7.25, "resistivity_times_mean_free_path_along_worst_axis_1e-16_ohm_m2": 12.8}, "ground_state": {"method": "r²SCAN", "program": "dft", "energy_above_hull_meV_per_atom": 96, "magnetic_order": "none"}, "notes_on_the_results": {"notes": ["The plasma frequency is 5.70 eV along b, 4.29 along c and 4.24 along a, with a root mean square of 4.79. On their own k-mesh, these sums have 0.84 states per eV and atom at the Fermi level.", "The resistivity times λ is 7.25 × 10⁻¹⁶ Ω m² along b, 12.8 along a and 12.8 along c, with a harmonic mean of 10.2."]}, "run_times": {"this_property": ["r²SCAN single point with band energies, 12 runs (12 atoms, 192 k-points): from 6 s (bands at 66 k-points) to 75 s (bands at 974 k-points) on 16 vCPUs, summing to 7.1 min.", "BoltzTraP2, band interpolation and Boltzmann transport, 5 runs (12 atoms, 9 bands): from 3 s (66 irreducible k-points) to 55 s (2,921 irreducible k-points) on 4 vCPUs (AMD EPYC), summing to 76 s.", "Together these used 2.0 vCPU-hours."]}}